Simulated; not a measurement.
{"formula": "Sr7CaPd2O12", "space_group": "R32", "property": "phonon spectrum", "method": {"name": "harmonic phonons by finite displacements in r²SCAN", "program": "The DFT code for the forces and phonopy 4.13 for the interpolation, with our own scripts for the force constants and sums", "known_error": "In our tests of r²SCAN on insulators without moments, the highest optical frequency at Γ, without any longitudinal shift, was typically 1.3% from the measured one (91 crystals) and the entropy at 298 K 1.2% (62), with nine in ten within about 6 and 4%, but one soft polar mode was 30% too low."}, "notes": ["The force constants are from frozen waves at 4 distinct wavevectors, on a superlattice that is at least 13 Å across.", "The LO–TO splitting is from Born charges and ε∞ found by perturbation theory with r²SCAN.", "The optical frequencies at Γ are without the shift of the longitudinal modes.", "The sums over the modes are given whether or not the crystal survives to each temperature, and leave out anharmonicity and thermal expansion.", "An instability between the calculated wavevectors could be missed, as could a weak one to a uniform strain.", "The Debye temperature is that of a Debye spectrum with the same mean frequency, and can lie far from the usual one, which rests on the sound waves.", "The dispersion's lines are in the reciprocal axes of the conventional cell, and run from Γ up to the wave that doubles the primitive cell. A point with * is interpolated, which is least sure for the lowest branches, and can make a real mode imaginary. At ζ = 0 the longitudinal modes have their shift for that direction.", "Wavevectors q are in the reciprocal axes of the conventional cell.", "The remaining notes are on the crystal's structure and ground state.", "In our tests on compounds of Rh, Ir, Pd, Pt or Au with oxygen or a halogen, the gap in r²SCAN was typically 30 to 50% narrower than HSE06's, which may itself be too wide."], "values": {"has_imaginary_modes": false, "highest_frequency_cm-1": 585, "optical_frequencies_at_gamma_cm-1": [97, 97, 110, 114, 114, 116, 116, 117, 128, 137, 145, 145, 158, 158, 158, 162, 162, 169, 184, 184, 189, 189, 192, 196, 220, 223, 223, 231, 263, 263, 269, 290, 298, 298, 306, 326, 326, 345, 345, 351, 351, 370, 370, 387, 387, 388, 410, 412, 412, 439, 451, 464, 464, 480, 496, 503, 503, 510, 510, 523, 523, 536, 551], "highest_longitudinal_frequency_at_gamma_cm-1": 585, "frequencies_at_zone_boundary_cm-1": {"q = (1/2, 0, 1/2)": [68, 69, 75, 80, 109, 113, 119, 120, 122, 123, 128, 131, 133, 134, 144, 145, 146, 148, 160, 160, 175, 178, 184, 187, 194, 195, 205, 210, 216, 220, 250, 266, 271, 282, 286, 294, 300, 303, 331, 336, 339, 340, 356, 365, 366, 379, 386, 390, 396, 398, 415, 417, 441, 462, 474, 478, 484, 492, 503, 504, 513, 514, 544, 544, 555, 569], "q = (0, 1/2, 1)": [81, 87, 97, 99, 101, 104, 107, 109, 116, 118, 128, 133, 138, 142, 143, 146, 148, 160, 162, 171, 172, 179, 180, 189, 190, 198, 203, 209, 216, 222, 227, 247, 268, 284, 288, 291, 306, 310, 325, 338, 343, 352, 355, 356, 366, 381, 384, 393, 397, 400, 408, 432, 433, 463, 467, 480, 486, 491, 499, 509, 520, 524, 540, 544, 559, 574], "q = (0, 0, 3/2)": [103, 104, 104, 106, 108, 108, 115, 115, 124, 125, 125, 130, 130, 134, 134, 141, 153, 153, 170, 170, 174, 174, 175, 179, 179, 187, 201, 208, 211, 211, 245, 263, 263, 279, 279, 298, 306, 307, 343, 343, 350, 350, 353, 353, 368, 368, 388, 388, 396, 399, 399, 409, 437, 463, 476, 476, 489, 489, 523, 526, 539, 539, 543, 548, 551, 551]}, "dispersion_cm-1": {"(ζ, 0, 0)": {"ζ = 0": [0, 0, 0, 97, 98, 110, 114, 115, 116, 116, 117, 128, 137, 145, 148, 158, 158, 158, 162, 168, 169, 184, 188, 189, 192, 196, 220, 222, 223, 231, 242, 263, 263, 269, 290, 298, 299, 306, 326, 330, 345, 350, 351, 351, 370, 371, 387, 388, 388, 410, 412, 413, 439, 451, 464, 480, 494, 496, 503, 504, 510, 517, 523, 536, 551, 585], "ζ = 3/4*": [82, 86, 89, 90, 106, 109, 111, 116, 120, 120, 127, 130, 132, 141, 145, 145, 150, 157, 160, 171, 174, 176, 180, 183, 189, 202, 208, 210, 211, 225, 229, 249, 261, 287, 290, 294, 301, 311, 332, 336, 344, 348, 356, 358, 371, 372, 385, 391, 395, 402, 410, 429, 435, 463, 469, 472, 485, 494, 500, 510, 528, 535, 538, 541, 557, 568], "ζ = 3/2": [81, 87, 97, 99, 101, 104, 107, 109, 116, 118, 128, 133, 138, 142, 143, 146, 148, 160, 162, 171, 172, 179, 180, 189, 190, 198, 203, 209, 216, 222, 227, 247, 268, 284, 288, 291, 306, 310, 325, 338, 343, 352, 355, 356, 366, 381, 384, 393, 397, 400, 408, 432, 433, 463, 467, 480, 486, 491, 499, 509, 520, 524, 540, 544, 559, 574]}, "(ζ, ζ, 0)": {"ζ = 0": [0, 0, 0, 97, 98, 110, 114, 115, 116, 116, 117, 128, 137, 145, 148, 158, 158, 158, 162, 168, 169, 184, 188, 189, 192, 196, 220, 222, 223, 231, 242, 263, 263, 269, 290, 298, 299, 306, 326, 330, 345, 350, 351, 351, 370, 371, 387, 388, 388, 410, 412, 413, 439, 451, 464, 480, 494, 496, 503, 504, 510, 517, 523, 536, 551, 585], "ζ = 1/3*": [65, 69, 88, 99, 104, 104, 114, 116, 117, 121, 128, 128, 133, 137, 141, 144, 151, 159, 160, 173, 174, 176, 183, 189, 195, 203, 205, 214, 217, 226, 230, 250, 267, 281, 291, 292, 302, 309, 327, 332, 347, 348, 350, 361, 365, 379, 384, 390, 397, 401, 407, 429, 439, 464, 468, 480, 482, 494, 498, 505, 516, 527, 538, 541, 555, 577], "ζ = 1/2": [81, 87, 97, 99, 101, 104, 107, 109, 116, 118, 128, 133, 138, 142, 143, 146, 148, 160, 162, 171, 172, 179, 180, 189, 190, 198, 203, 209, 216, 222, 227, 247, 268, 284, 288, 291, 306, 310, 325, 338, 343, 352, 355, 356, 366, 381, 384, 393, 397, 400, 408, 432, 433, 463, 467, 480, 486, 491, 499, 509, 520, 524, 540, 544, 559, 574]}, "(0, 0, ζ)": {"ζ = 0": [0, 0, 0, 97, 97, 110, 114, 114, 116, 116, 117, 129, 145, 145, 149, 158, 158, 158, 162, 162, 172, 184, 184, 189, 189, 192, 196, 220, 223, 223, 242, 263, 263, 269, 298, 298, 306, 313, 326, 326, 345, 345, 351, 351, 370, 370, 387, 387, 395, 412, 412, 425, 439, 464, 464, 480, 496, 503, 503, 510, 510, 523, 523, 533, 551, 578], "ζ = 3/4*": [67, 69, 101, 102, 103, 106, 107, 113, 118, 120, 120, 127, 136, 140, 141, 150, 158, 160, 166, 167, 168, 177, 181, 184, 188, 194, 197, 206, 210, 229, 245, 258, 259, 285, 293, 295, 295, 317, 333, 335, 348, 350, 351, 354, 367, 378, 388, 388, 393, 405, 414, 431, 434, 462, 464, 465, 489, 494, 497, 513, 518, 538, 543, 544, 552, 564], "ζ = 3/2": [103, 104, 104, 106, 108, 108, 115, 115, 124, 125, 125, 130, 130, 134, 134, 141, 153, 153, 170, 170, 174, 174, 175, 179, 179, 187, 201, 208, 211, 211, 245, 263, 263, 279, 279, 298, 306, 307, 343, 343, 350, 350, 353, 353, 368, 368, 388, 388, 396, 399, 399, 409, 437, 463, 476, 476, 489, 489, 523, 526, 539, 539, 543, 548, 551, 551]}}, "density_of_states": {"bin_width_cm-1": 40, "percent_of_modes": [0, 2, 12, 14, 12, 7, 4, 7, 8, 9, 5, 5, 7, 6, 1]}, "mean_frequency_cm-1": 287, "mean_frequency_by_element_cm-1": {"Sr": 146, "Ca": 254, "Pd": 256, "O": 378}, "debye_temperature_of_the_mean_frequency_K": 551, "widest_gap_cm-1": 10, "branch_groups": [{"branches": 38, "range_cm-1": [0, 317], "kinetic_energy_percent": {"Sr": 54, "O": 28, "Pd": 11}}, {"branches": 15, "range_cm-1": [325, 441], "kinetic_energy_percent": {"O": 92}}, {"branches": 13, "range_cm-1": [451, 585], "kinetic_energy_percent": {"O": 89}}], "zero_point_energy_meV_per_atom": 53.4, "vibrational_free_energy_meV_per_atom": {"50 K": 53, "100 K": 51, "200 K": 40, "298 K": 21, "600 K": -78, "1000 K": -266}, "vibrational_entropy_J_per_K_mol_atoms": {"50 K": 1.4, "100 K": 5.9, "200 K": 15.3, "298 K": 23.0, "600 K": 38.7, "1000 K": 51.1}, "isochoric_heat_capacity_J_per_K_mol_atoms": {"50 K": 3.6, "100 K": 9.7, "200 K": 17.4, "298 K": 20.8, "600 K": 23.8, "1000 K": 24.5}, "isochoric_specific_heat_at_298_K_J_per_g_K": 0.432, "mean_on_site_force_constant_N_per_m": {"Sr": 126, "Ca": 171, "Pd": 546, "O": 148}, "rms_displacement_along_one_axis_at_298_K_Å": {"Sr": 0.077, "Ca": 0.075, "Pd": 0.057, "O": 0.083}, "rms_displacement_along_one_axis_at_0_K_Å": {"Sr": 0.039, "Ca": 0.044, "Pd": 0.03, "O": 0.057}, "rms_displacement_by_axis_at_298_K_Å": {"Sr": {"c": 0.076, "perpendicular to c": 0.078}, "Ca": {"c": 0.065, "perpendicular to c": 0.079}, "Pd": {"c": 0.055, "perpendicular to c": 0.057}, "O": {"c": 0.078, "perpendicular to c": 0.085}}}, "structure": {"cell": {"a": 9.721, "c": 11.686}, "sites": [["Sr", "3a", 0, 0, 0], ["Sr", "9d", 0.3686, 0, 0], ["Sr", "9e", 0.6336, 0, 0.5], ["Ca", "3b", 0, 0, 0.5], ["Pd", "6c", 0, 0, 0.2536], ["O", "18f", 0.0255, 0.1833, 0.1518], ["O", "18f", 0.0254, 0.8445, 0.643]], "relaxed_in": "r²SCAN", "starting_structure": "a guess, made by putting other elements into another crystal's structure, and relaxing or resizing it with learned potentials"}, "ground_state": {"method": "r²SCAN", "program": "dft", "energy_above_hull_meV_per_atom": 0, "magnetic_order": "none"}, "notes_on_the_results": {"notes": ["The zone's boundary is listed only where a wave doubles the cell. The softest mode there has 78% of its kinetic energy on Sr and 12% on O, and moves the atoms mostly perpendicular to c. Sr moves furthest."]}, "run_times": {"this_property": ["r²SCAN single point (22 atoms, 128 k-points): 41 s on 4 vCPUs (AMD EPYC).", "r²SCAN single point, 107 runs: from 20 s (22 atoms, 128 k-points) to 76 s (44 atoms, 64 k-points) on 16 vCPUs (AMD EPYC), summing to 93 min.", "r²SCAN DFPT permittivity and Born charges with their ground state (22 atoms, 54 k-points, further k-points of its own for the field's response): 35 s on 16 vCPUs (AMD EPYC).", "phonopy, phonon spectrum and thermal properties from given force constants (22 atoms): 4 s on 4 vCPUs (AMD EPYC).", "phonopy, phonon density of states from given force constants (22 atoms): 3 s on 4 vCPUs (AMD EPYC).", "phonopy, phonon dispersion from given force constants (22 atoms): 2 s on 4 vCPUs (AMD EPYC).", "Together these used 25 vCPU-hours."]}}